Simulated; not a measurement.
{"series": "Adsorption of N on NHx-ended nitrides", "what_changes": "the nitride", "about": "These values are gathered from the members' own records, and the series may have further members that aren't given here. A pair of members is compared in the methods that have both. The methods disagree on it if two put it in opposite orders, each by more than any stated margin, and it's otherwise too close to tell if one is within that margin. Signs are counted likewise. A percentage is null where the mean size is within the margin. Agreement between methods doesn't show that they're right.", "quantities": [{"quantity": "adsorption energy, in eV", "methods_and_checks": ["Plane-wave PAW DFT, with one adsorbate in a periodic slab's cell. A learned potential proposed the poses, r²SCAN+rVV10 relaxed the best, and the other functionals took its lowest structure, which they relaxed again on metals and left as it was elsewhere, so another form may be lower in them. Each value is for the lowest structure found in which the adsorbate stays whole, counted from the clean slab and the free adsorbate, and is negative for binding. A member that reacted in every start, or in effect in its lowest structure, is missing. Reactions weren't searched for and no barrier was calculated, so a member with no remark on a lower product may be only metastable too. Members can also differ in their cell, as each one's coverage shows, and unlike surfaces in their slab's thickness and in how fully they're ended."], "members": [{"member": "AlN(0001), with NH₂ on three in four of the top Al atoms and NH₃ on the rest", "note": "1.0 per nm²; N bonded to the surface's N at 1.41 Å, hydrogen-bonded; the search also met a lower product of a reaction, at -2.41 eV in r²SCAN+rVV10; its class is unchecked against measurements", "r²SCAN+rVV10": -0.94, "rev-vdW-DF2": -1.26, "RPBE-D3": -1.17, "HSE06-D3": -1.01, "ωB97M-V": -0.76}, {"member": "β-Si₃N₄(0001) with 6.0 NH₂ and 6.0 NH per nm²", "note": "0.7 per nm²; N bonded to the surface's Si at 1.74 Å, hydrogen-bonded, with 1 Si–N bond of the slab opened, reaching below the outermost atoms; the search also met a lower product of a reaction, at -2.68 eV in r²SCAN+rVV10; its class is unchecked against measurements", "r²SCAN+rVV10": -1.35, "rev-vdW-DF2": -1.7, "RPBE-D3": -1.55, "HSE06-D3": -1.4, "ωB97M-V": -1.29}, {"member": "TiN(111), with a full layer of NH in the places of the next N", "note": "1.1 per nm²; N bonded to the surface's Ti at 1.99 Å, with 2 Ti–N bonds of the slab opened; its class is unchecked against measurements", "r²SCAN+rVV10": -3.37, "rev-vdW-DF2": -3.77, "vdW-DF2": -3.47, "RPBE": -3.35}, {"member": "GaN(0001), with NH₂ on three in four of the top Ga atoms and NH₃ on the rest", "note": "1.0 per nm²; no bond to the surface; the search also met a lower product of a reaction, at -2.47 eV in r²SCAN+rVV10; its class is unchecked against measurements", "r²SCAN+rVV10": -0.1, "rev-vdW-DF2": -0.11, "RPBE-D3": -0.11, "HSE06-D3": -0.08, "ωB97M-V": -0.08}, {"member": "θ-TaN(0001), with a full layer of NH in the places of the next N", "note": "1.1 per nm²; N bonded to the surface's Ta at 2.09 Å, with 2 Ta–N bonds of the slab opened; its class is unchecked against measurements", "r²SCAN+rVV10": -3.42, "rev-vdW-DF2": -3.83, "vdW-DF2": -3.43, "RPBE": -3.38}], "agreement": {"margin": 0.05, "all methods": {"on_each_member's_sign": {"agree": 5, "disagree": 0}, "on_each_pair's_order": {"agree": 9, "disagree": 0, "too_close_to_tell": 1}}, "rev-vdW-DF2 against r²SCAN+rVV10": {"on_each_member's_sign": {"agree": 5, "disagree": 0}, "on_each_pair's_order": {"agree": 9, "disagree": 0, "too_close_to_tell": 1}, "mean_difference": -0.298, "mean_absolute_difference_as_percent_of_the_mean_size": 16.2, "mean_absolute_difference_in_changes_between_members_as_percent_of_their_mean_size": 9.7}, "RPBE-D3 against r²SCAN+rVV10": {"on_each_member's_sign": {"agree": 3, "disagree": 0}, "on_each_pair's_order": {"agree": 3, "disagree": 0}, "mean_difference": -0.147, "mean_absolute_difference_as_percent_of_the_mean_size": 18.4, "mean_absolute_difference_in_changes_between_members_as_percent_of_their_mean_size": 17.6}, "HSE06-D3 against r²SCAN+rVV10": {"on_each_member's_sign": {"agree": 3, "disagree": 0}, "on_each_pair's_order": {"agree": 3, "disagree": 0}, "mean_difference": -0.0333, "mean_absolute_difference_as_percent_of_the_mean_size": 5.9, "mean_absolute_difference_in_changes_between_members_as_percent_of_their_mean_size": 7.2}, "ωB97M-V against r²SCAN+rVV10": {"on_each_member's_sign": {"agree": 3, "disagree": 0}, "on_each_pair's_order": {"agree": 3, "disagree": 0}, "mean_difference": 0.0867, "mean_absolute_difference_as_percent_of_the_mean_size": 10.9, "mean_absolute_difference_in_changes_between_members_as_percent_of_their_mean_size": 12.8}, "vdW-DF2 against r²SCAN+rVV10": {"on_each_member's_sign": {"agree": 2, "disagree": 0}, "on_each_pair's_order": {"agree": 0, "disagree": 0, "too_close_to_tell": 1}, "mean_difference": -0.055, "mean_absolute_difference_as_percent_of_the_mean_size": 1.6, "mean_absolute_difference_in_changes_between_members_as_percent_of_their_mean_size": null}, "RPBE against r²SCAN+rVV10": {"on_each_member's_sign": {"agree": 2, "disagree": 0}, "on_each_pair's_order": {"agree": 0, "disagree": 0, "too_close_to_tell": 1}, "mean_difference": 0.03, "mean_absolute_difference_as_percent_of_the_mean_size": 0.9, "mean_absolute_difference_in_changes_between_members_as_percent_of_their_mean_size": null}}}]}